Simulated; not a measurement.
{"reaction": "RhCl(CO)2 + SiH4 → RhH(SiH3)Cl(CO)2", "what": "Oxidative addition in the gas: the metal inserts into the Si–H bond of SiH4.", "about": "One reaction of two uncharged molecules in the gas. The first is a precursor for atomic layer or chemical vapour deposition, a fragment of one or the product of its earlier exchanges, and the other a co-reactant, etchant, by-product or radical that it may meet. Such reactions run where doses overlap, and are only analogues of those on a surface. The reaction was listed by rule, so the same pair may react faster in another way, and its molecules may never have been made. Each is taken as a monomer, though some, such as BH3 and many of Al's, dimerise. Formulas show which atoms are joined, and no multiple bonds.", "method": {"program": "PySCF 2.15.1, in Gaussian basis sets with density fitting. Elements beyond Kr have scalar-relativistic core potentials, and lighter ones no relativity.", "search": "The learned potential OrbMol-v2 searched each molecule's shapes, conformers and spins. It sought the path from random guesses with the bonds half made, and by drawing the free molecules together, and followed each saddle down on both sides. Isomers of one complex are taken to interconvert freely.", "structures": "The lowest few forms of each molecule and the lowest path's saddles were relaxed in ωB97X-D3(BJ), in def2-TZVP with def2-SVP on C and H. So were that path's intermediates, and the reactants' complex and the deepest one where the potential binds them by over 34 kJ/mol, in one whole spin. That functional also gave the harmonic vibrations (by finite differences), the dipoles, the Mayer bond orders and the Hirshfeld charges, whose free atoms are spherical, spin-restricted Hartree–Fock ones.", "energies": "Single points on those structures in def2-TZVPD, with no counterpoise correction. ωB97M-V is the main method, and each molecule has the spin that is lowest in it. Open shells are unrestricted, and so is a singlet saddle, pair's complex or molecule with a partly filled d shell, where ωB97X-D3(BJ) finds that lower. Those states were tested for stability only in that functional, from which the others start. The d⁰ molecules of Cr, Ru and Os were tested too, unless a doubt says otherwise, but are taken as open shells only where all four functionals prefer that by 8 kJ/mol or more, since exact exchange favours it. Other singlet molecules are restricted and untested. r²SCAN has no exact exchange, and usually puts barriers too low. Spin–orbit coupling is left out, but for the levels of free O, OH and halogen atoms, which are from separate first-order PBE0 runs in our DFT code.", "CCSD(T)": "On restricted Hartree–Fock orbitals with a frozen core, in def2-TZVPP, plus MP2's change on going to def2-QZVPP. It isn't extrapolated to a complete basis. Transition metals' outer s and p shells, and the d shells of Ga to Br and In to I, are correlated in these valence bases with no counterpoise correction, which overbinds their saddles and complexes (by up to 26 kJ/mol, or 39%, in a few tests in MP2).", "thermal_terms": "Ideal gases at 1 bar, of rigid rotors with unscaled harmonic vibrations, each in one conformer. The entropy of modes under about 100 cm⁻¹ is damped by Grimme's formula. All the methods share these terms."}, "known_errors": ["Against measurements on small molecules, ωB97M-V missed three of our five marks. Its reaction enthalpies are off by 7 kJ/mol on average (8%) in 27 cases with no transition metal, which passed, and by 20 (24%) in 14 with one, which missed. Its 16 rates of abstraction are off threefold on average, which passed. Its 12 other rates are off twentyfold, and their changes between like cases by 106%, which missed. The worst are its only two of transition metals: Ti(NMe2)4 with NH3 is ten million times too slow, for no known reason, and Fe(CO)4 with H2, which changes spin, 20,000 times too fast. Its 20 activation energies are off by 7 kJ/mol (42%), which missed. In that order CCSD(T), which lacks that Ti case, is off by 6%, 16%, elevenfold, eightfold and 21%. Four more cases have no calculated rate. Nearly all the rates are of silanes and germanes, and none is of Mo, W, Ru, Rh or Ir, nor of an exchange between centres, a silylation, an addition to an oxo or a transfer of O.", "In 47 random cases with a rate, most of them small, a separate search from other random starts gave one over ten times higher in 1 (2%), by 300,000 times, and over ten times lower in 2.", "DFT refines only the potential's lowest saddle for a stage, unless that fails. "], "molecules": {"RhCl(CO)2": {"spin": "singlet", "charges_e": ["Rh +0.27"], "dipole_D": 3.4, "symmetry_number": 1}, "SiH4": {"spin": "singlet", "reacting_bonds": ["Si–H 1.48 Å, order 0.96"], "charges_e": ["Si +0.29"], "dipole_D": 0.0, "symmetry_number": 12}, "RhH(SiH3)Cl(CO)2": {"spin": "singlet", "reacting_bonds": ["Rh–Si 2.32 Å, order 0.93", "Rh–H 1.57 Å, order 0.73"], "charges_e": ["Rh +0.19"], "dipole_D": 3.72, "symmetry_number": 1}}, "the_parted_bond_in_the_product": "Si–H 1.99 Å, order 0.22", "reaction_enthalpy_at_298_K_kJ_mol": {"ωB97M-V": -84.4, "PW6B95-D3(BJ)": -72.6, "PBE0-D3(BJ)": -79.0, "r²SCAN-D4": -78.8, "CCSD(T)": -84.6, "range": "12.0 kJ/mol, 15% of their mean size", "signs": "agree"}, "of_which_zero_point_kJ_mol": 6.4, "reaction_entropy_at_298_K_J_mol_K": -140.4, "ωB97M-V_reaction_free_energy_at_1_bar_kJ_mol": {"100 °C": -31.5, "200 °C": -16.8, "300 °C": -2.3, "400 °C": 12.1}, "doubts": ["A single product has to lose its energy in collisions, so at a reactor's low pressure the rate can be far lower, or the product may fall apart in another way.", "Some of these results are doubtful; see the notes after them."], "notes_on_the_results": {"doubts": ["DFT didn't confirm the potential's lowest saddle for a stage of the singlet path, so the one given is from its next, which was up to 39 kJ/mol higher.", "Its highest saddle lies below the free reactants in electronic energy, where transition-state theory overstates the rate."]}, "run_times": ["search over shapes, conformers and spins, with the learned potential OrbMol-v2, 3 runs (5 to 11 atoms): 13 to 38 s each on 4 vCPUs (AMD EPYC, Intel Xeon).", "ωB97X-D3(BJ) relaxations and vibrations, and single points in four functionals, in PySCF (6 atoms): 1,873 s on 16 vCPUs (AMD EPYC).", "ωB97X-D3(BJ) relaxations and vibrations, and single points in four functionals, in PySCF (5 atoms): 24 s on 4 vCPUs (AMD EPYC).", "ωB97X-D3(BJ) relaxations and vibrations, and single points in four functionals, in PySCF (11 atoms): 1,082 s on 8 vCPUs (AMD EPYC).", "search for a reaction's path, with the learned potential OrbMol-v2 (11 atoms): 245 s on 16 vCPUs (AMD EPYC).", "ωB97X-D3(BJ) single points along a path, in PySCF (11 atoms): 553 s on 8 vCPUs (AMD EPYC).", "ωB97X-D3(BJ) saddle search and vibrations, and single points in four functionals, in PySCF (11 atoms): 4,069 s on 8 vCPUs (AMD EPYC).", "ωB97X-D3(BJ) relaxation of a complex, its vibrations, and single points in four functionals, in PySCF (11 atoms): 704 s on 8 vCPUs (AMD EPYC).", "CCSD(T) in a triple-zeta basis, and MP2 in that and a quadruple-zeta one, in PySCF, 2 runs (11 atoms): 1,349 to 1,426 s each on 16 vCPUs (AMD EPYC).", "CCSD(T) in a triple-zeta basis, and MP2 in that and a quadruple-zeta one, in PySCF (6 atoms): 564 s on 8 vCPUs (AMD EPYC).", "CCSD(T) in a triple-zeta basis, and MP2 in that and a quadruple-zeta one, in PySCF (5 atoms): 38 s on 4 vCPUs (AMD EPYC)."]}